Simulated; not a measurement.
{"property": "the binding of an adsorbed atom to a step, and its effect on the step's energy", "crystal": "fcc Cu", "terrace": "(100)", "step": "the step along [011]", "guest": "F", "series": ["Adsorbed atoms at the step along [011] on Cu(100), by the guest", "F adsorbed at steps, by the surface and its step"], "method": "Plane-wave PAW DFT in VASP 6.6.1, in r²SCAN+rVV10, PBEsol and RPBE, with the datasets F and Cu (made for PBE), a cutoff of 400 eV and 0.3 eV of first-order Methfessel–Paxton smearing, from which the energies are extrapolated to none. In rVV10, b is 11.95. PBEsol relaxed the atoms, keeping their symmetry, until no force passed 0.018 eV/Å, with rough real-space projectors and 12 k-points in the whole zone. Each method's energy is a single point on that structure, stretched to the method's own bulk lattice, on 39 k-points in PBEsol and as dense a mesh in the others. The runs have no spin. There is no spin–orbit, zero-point or thermal term. No reconstruction was tried, though some real faces and edges have one. The slab is a (9 -1 1) vicinal face of 81 atoms, about 6 layers thick with its lowest 39 atoms held, whose terraces are 11.4 Å wide. It has one guest in each 7.6 Å along the steps. The k-mesh is about 1.4 times as dense each way as our usual one. All sites share that cell and k-mesh, and the single points have a dipole correction.", "definitions": "The guest was relaxed from 3 hollow, bridge and top sites in the terrace's middle, and from 6 at the step: the hollows beside its edge or its foot, which is the lower terrace's first bare row, and the edge's bridges and tops. Starts that ended alike are listed once, and one that slid to a repeat of a terrace's site nearer to a step is left out, though it can lie lower. Up to three sites at each place, within 0.15 eV of its lowest, then had each method's single point. No vibrations were calculated, so some sites may be saddles. Sites under the surface, at kinks or in place of a host's atom weren't tried, and may lie lower. The binding is the lowest energy in the terrace's middle less the lowest at the step, so a positive one means that the guest gathers at steps. The ratio of occupancies is the Boltzmann factor of that alone, for dilute guests in equilibrium. The change in the step's energy is for moving one guest from the terraces to each 7.6 Å of step. Distances are PBEsol's, with the edge and the terrace's plane taken at the unrelaxed sites, and neighbours' coordinates are along the step, across it towards the lower terrace, and up from the terrace. A change in the work function is from the clean slab's, is converged only to about 0.04 eV, and is left out where a run's density hadn't settled enough for that.", "known_errors": "This method missed our check against 30 observations of whether a guest gathers at steps, which asked it to beat always guessing steps. The sign of r²SCAN+rVV10's binding was right in 27 of the 29 that it was run on, and PBEsol's and RPBE's in 28 of 30, exactly as many as by that guess. Every wrong sign was that of a binding within about 0.06 eV of zero, and r²SCAN+rVV10's for Fe in Pt compared unlike magnetic states. The test is weak: only two of the observed guests stay on terraces, several were seen as rows and not as single atoms, and it doesn't test the binding's size. Those counts are for our usual k-mesh. On a denser one, r²SCAN+rVV10's binding of S on Cu(100) goes from just under zero to 0.02 eV, which makes that sign wrong too. The cell's size is the largest numerical error that we found. In PBEsol tests of guests on Cu, Mo and Ru, terraces about 1.5 times as wide moved the binding by 0.01 to 0.12 eV, which is 5 to 40% of those over 0.1 eV. From five to seven layers, that of Cu in Mo ranged from 0.30 to 0.35 eV. From five to eight, that of In in Cu fell from 0.13 to 0.09 eV, though on a denser k-mesh only from 0.11 to 0.10. Denser meshes moved four guests' bindings by at most 0.02 eV (17%), but that of S on a thinner slab of Cu(100) from 0.03 to 0.06 eV. For 40 guests on Cu and Ag that we chose for their sensitivity to the mesh, one 1.4 times as dense each way as our usual one moved the bindings by a median of 0.03 eV and by at most 0.05 eV, and those over 0.1 eV by 4 to 30%. On Al, a mesh 1.7 times as dense each way as our usual one moved them by up to 0.05 eV, which took that of Ag from 0.25 to 0.20 eV (20%). Relaxing in each method moved those of In and O on Cu, which have no spin, by under 0.01 eV (5%). In r²SCAN+rVV10 it lowered that of Mo in Cu, whose moment differs between methods, by 0.03 eV (19%). Randomly moved starts found no lower site in four cases.", "binding_to_the_step_eV": {"r²SCAN+rVV10": 0.25, "PBEsol": 0.3, "RPBE": 0.29}, "agreement": "The methods agree on its sign, and their range is 20% of their mean.", "lowest_at_the_step": {"r²SCAN+rVV10": "site 4", "PBEsol": "site 4", "RPBE": "site 4"}, "check_of_the_k_mesh": "On the relaxations' mesh, which is about 2.1 times as coarse each way, PBEsol's binding changes by -65 meV (21%), and its energies relative to the terrace by up to 65 meV.", "log10_of_the_ratio_of_the_best_step_site's_occupancy_to_the_best_terrace_site's": {"25 °C": {"r²SCAN+rVV10": 4.2, "PBEsol": 5.1, "RPBE": 4.9}, "200 °C": {"r²SCAN+rVV10": 2.6, "PBEsol": 3.2, "RPBE": 3.1}, "400 °C": {"r²SCAN+rVV10": 1.8, "PBEsol": 2.3, "RPBE": 2.2}}, "change_in_the_step's_energy_at_this_coverage_meV_per_ang": {"r²SCAN+rVV10": -32, "PBEsol": -40, "RPBE": -37}, "clean_step_energy_from_thicker_slabs_meV_per_ang": {"r²SCAN+rVV10": 71, "PBEsol": 65, "RPBE": 46}, "sites": [{"site": 1, "place": "on the terrace", "nearest_atoms": "4 Cu of the terrace at 2.18 to 2.20 Å", "above_the_terrace's_plane_ang": 1.2, "energy_relative_to_the_lowest_on_the_terrace_eV": {"r²SCAN+rVV10": 0.0, "PBEsol": 0.0, "RPBE": 0.06}, "neighbours_from_the_guest_ang": ["Cu 1.29 1.26 -1.22", "Cu -1.29 1.26 -1.22", "Cu 1.29 -1.30 -1.21", "Cu -1.29 -1.30 -1.21", "Cu 0.00 -0.03 -3.02"]}, {"site": 2, "place": "on the terrace", "nearest_atoms": "2 Cu of the terrace at 1.95 Å", "above_the_terrace's_plane_ang": 1.48, "energy_relative_to_the_lowest_on_the_terrace_eV": {"r²SCAN+rVV10": 0.05, "PBEsol": 0.0, "RPBE": 0.0}}, {"site": 3, "place": "on the terrace", "nearest_atoms": "1 Cu of the terrace at 1.82 Å", "above_the_terrace's_plane_ang": 1.86, "energy_above_this_place's_lowest_in_the_relaxations_eV": {"PBEsol": 0.49}}, {"site": 4, "place": "at the step", "nearest_atoms": "2 Cu of the edge at 1.93 Å", "beyond_the_edge_ang": 0.46, "above_the_edge_ang": 1.32, "energy_relative_to_the_lowest_on_the_terrace_eV": {"r²SCAN+rVV10": -0.25, "PBEsol": -0.3, "RPBE": -0.29}, "neighbours_from_the_guest_ang": ["Cu -1.32 -0.51 -1.31", "Cu 1.32 -0.51 -1.31", "Cu 0.00 0.81 -3.08"]}, {"site": 5, "place": "at the step", "nearest_atoms": "1 Cu of the edge at 1.98 Å and 2 Cu of the foot at 2.23 Å", "beyond_the_edge_ang": 1.85, "above_the_edge_ang": 0.01, "energy_above_this_place's_lowest_in_the_relaxations_eV": {"PBEsol": 0.53}}, {"site": 6, "place": "at the step", "nearest_atoms": "1 Cu of the edge at 1.80 Å", "beyond_the_edge_ang": 0.89, "above_the_edge_ang": 1.53, "energy_above_this_place's_lowest_in_the_relaxations_eV": {"PBEsol": 0.58}}], "clean_slab_in_PBEsol": {"work_function_eV": 4.59, "atom_of_the_terrace": {"neighbours_within_3.0_ang": 8, "filled_d_states'_centre_relative_to_the_Fermi_level_eV": -2.44}, "atom_of_the_foot": {"neighbours_within_3.0_ang": 10, "filled_d_states'_centre_relative_to_the_Fermi_level_eV": -2.66}, "atom_of_the_edge": {"neighbours_within_3.0_ang": 7, "filled_d_states'_centre_relative_to_the_Fermi_level_eV": -2.41}}, "bulk_lattices_ang": {"r²SCAN+rVV10": {"a": 3.571}, "PBEsol": {"a": 3.57}, "RPBE": {"a": 3.677}}, "run_times": ["r²SCAN+rVV10 fit of a bulk lattice, in VASP (1 atoms): 269 s on 16 vCPUs (AMD EPYC).", "PBEsol fit of a bulk lattice, in VASP (1 atoms): 50 s on 16 vCPUs (AMD EPYC).", "RPBE fit of a bulk lattice, in VASP (1 atoms): 55 s on 16 vCPUs (AMD EPYC).", "PBEsol relaxation of a slab, in VASP (27 atoms): 529 s on 16 vCPUs (AMD EPYC).", "PBEsol relaxation of a slab, in VASP, 9 runs (82 atoms): 819 to 5,386 s each on 32 vCPUs (AMD EPYC, Intel Xeon).", "PBEsol relaxation of a slab, in VASP, which ended unfinished, 5 runs (82 atoms): 1,776 to 7,216 s each on 32 vCPUs (AMD EPYC, Intel Xeon).", "PBEsol single point of a slab, in VASP, 5 runs (81 to 82 atoms): 979 to 2,156 s each on 32 vCPUs (AMD EPYC, Intel Xeon).", "r²SCAN+rVV10 single point of a slab, in VASP, 3 runs (82 atoms): 1,677 to 3,978 s each on 32 vCPUs (AMD EPYC, Intel Xeon).", "RPBE single point of a slab, in VASP, 3 runs (82 atoms): 1,000 to 3,579 s each on 32 vCPUs (AMD EPYC, Intel Xeon)."]}